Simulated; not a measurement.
{"title": "Ordered monolayers of R–PO(OH)₂ (R = butyl) on bare θ-TaN(0001), ending in Ta", "method": "Plane-wave PAW DFT in VASP 6.6.1, at 0 K with no vibrations. rev-vdW-DF2 relaxed the structures, and r²SCAN+rVV10, optB88-vdW and BEEF-vdW are single points on those. The three vdW-DFs use VASP's recommended PAW datasets at 500 eV, and r²SCAN+rVV10 harder ones at 600 eV. The single points have real-space projectors, a dipole correction and on a metal a finer mesh of k-points than the relaxations. Smearing is Gaussian, of 0.15 eV on a metal and otherwise 0.03, and energies are extrapolated to none. At each density, rigid molecules with extended chains were packed from random starts, the learned potential PET-MAD-S with D3 relaxed and varied the best of those, and DFT relaxed the lowest few. The free molecule is the lowest of up to four conformers, with its chain extended. A second search on the potential began from the lowest arrangements of the heads and their protons that it had found with ethyl tails. Where a layer seemed to lie too high it had a further start, which was built from a like layer with another tail or on a like face, or came from a longer search on the potential.", "known_errors": "This kind of calculation missed our marks against measured monolayers, each of which was compared at its measured density, or else at the one with the lowest energy per molecule. For 33 layers the change of work function was off by 0.5 to 0.6 eV (69 to 87%, by the functional), mostly too negative, which is about as poor as guessing one value. Only 8 of those were measured from a clean face, and there rev-vdW-DF2 was off by 0.4 eV (56%). The tilts of 22 were off by 23° (109%), mostly too large. The thicknesses of 13 were off by 18%, and the densities of 18 by 19%, both mostly too small. The energies are unchecked. A second, harder search of 55 random layers found a packing over 0.1 eV lower for 3 of them, by up to 0.3 eV (16%). It moved their changes of work function, which depend strongly on the packing, by about 0.14 eV (12%) on average, and by up to 1.6 eV. Finer k-points moved 16 layers' energies by at most 0.02 eV (0.3% on average). The layer is a perfect crystal with at most three molecules in its cell, on a flat face. So small a cell can space the heads unevenly, which overstates a layer's crowding. A real layer has disordered chains, domains and pinholes, and may rebuild the face, as thiolates do on Cu, Ag and Au by binding adatoms. The search started from the stated form of the head, with acidic protons free to move, so another form may be lower. No barrier to forming the layer, or to its falling apart, was calculated. The energies leave out the entropy that a gas loses on binding, and any solvent, so they don't by themselves say which density forms. ", "face": {"name": "bare θ-TaN(0001), ending in Ta", "made": "The slab was cut from the bulk crystal, with 7 atomic layers, and Ta outermost on both sides. The lowest 3 are held at the bulk's places. It keeps the lattice constants of r²SCAN+rVV10, and was relaxed again in each layer's own cell.", "caveat": "θ-TaN has the structure of WC, and isn't the usual hexagonal phase, ε. Barrier films are mostly cubic or amorphous.", "known_error": "The values are for the face as it was prepared, unless a doubt says otherwise."}, "molecule": {"formula": "C₄H₁₁O₃P", "smiles": "OP(=O)(O)CCCC", "R": "butyl"}, "equation": "R–PO(OH)₂ → RPO₃H* + ½ H₂", "notation": "* marks what is on the face, and a negative energy is downhill from the clean face and the gas. A tilt is from the face's normal, and the thickness runs from the clean face's highest atom to each molecule's highest, both other than H, and is averaged over the cell's molecules. The change of work function is that of the vacuum level over the face, against that under the slab.", "layers": [{"molecules_per_nm²": 4.48, "area_per_molecule_Å²": 22.3, "molecules_in_the_cell": 1, "k_points": "9×9", "energy_per_area_in_rev-vdW-DF2_eV_per_nm²": -15.1, "work_function_of_the_clean_slab_eV": {"rev-vdW-DF2": 5.3, "r²SCAN+rVV10": 5.25, "optB88-vdW": 5.27, "BEEF-vdW": 5.26}, "tilt_of_each_tail_degrees": [39], "thickness_Å": 7.3, "gauche_bonds_within_the_cell's_tails": 0, "each_molecule's_bonds_to_the_face_Å": ["O–Ta 2.15, O–Ta 2.19, O–Ta 2.38"], "packings_relaxed_with_the_potential": 211, "DFT's_other_packings_above_it_eV_per_molecule": [0.07, 0.09]}, {"molecules_per_nm²": 3.84, "area_per_molecule_Å²": 26.0, "molecules_in_the_cell": 2, "k_points": "4×8", "energy_per_area_in_rev-vdW-DF2_eV_per_nm²": -13.8, "work_function_of_the_clean_slab_eV": {"rev-vdW-DF2": 5.26, "r²SCAN+rVV10": 5.24, "optB88-vdW": 5.26, "BEEF-vdW": 5.25}, "tilt_of_each_tail_degrees": [47, 65], "thickness_Å": 6.1, "gauche_bonds_within_the_cell's_tails": 0, "each_molecule's_bonds_to_the_face_Å": ["O–Ta 2.11, O–Ta 2.15, O–Ta 2.22"], "packings_relaxed_with_the_potential": 240, "DFT's_other_packings_above_it_eV_per_molecule": [0.29, 0.38, 0.45], "doubts": ["Some of these results are doubtful; see the notes after them."], "notes_on_the_results": {"doubts": ["A head's P has sunk onto the metal, and one of its P–O bonds has stretched to 1.91 Å. So it's no plain phosphonate, and its dipole is unlike that form's.", "A proton has passed between the cell's heads, which hold 0 and 2 acidic H, so the equation gives only their average form."]}}, {"molecules_per_nm²": 3.36, "area_per_molecule_Å²": 29.7, "molecules_in_the_cell": 1, "k_points": "7×8", "energy_per_area_in_rev-vdW-DF2_eV_per_nm²": -10.9, "work_function_of_the_clean_slab_eV": {"rev-vdW-DF2": 5.27, "r²SCAN+rVV10": 5.24, "optB88-vdW": 5.26, "BEEF-vdW": 5.25}, "tilt_of_each_tail_degrees": [86], "thickness_Å": 5.1, "gauche_bonds_within_the_cell's_tails": 0, "each_molecule's_bonds_to_the_face_Å": ["O–Ta 2.12, O–Ta 2.19, O–Ta 2.40"], "packings_relaxed_with_the_potential": 235, "doubts": ["Some of these results are doubtful; see the notes after them."], "notes_on_the_results": {"doubts": ["Another packing fell 1.70 eV a molecule lower in rev-vdW-DF2, as an acidic H went to a metal atom, or came free, so this layer may not last."]}}], "between_the_densities": {"molecules_per_nm²_with_the_lowest_energy_per_molecule": {"rev-vdW-DF2": 3.84, "r²SCAN+rVV10": 3.84, "optB88-vdW": 3.84, "BEEF-vdW": 3.84}, "one_density_is_within_0.05_eV_of_the_lowest_in_every_method": true, "note": "An added molecule's energy is a small difference between two layers, which magnifies their errors several times."}, "structure_of_one_layer": {"molecules_per_nm²": 4.48, "cell_Å": [[2.537, 4.395, 0.0], [-5.075, 0.0, 0.0], [0.0, 0.0, 36.0]], "atoms_Å": ["Ta -2.54 1.47 1.00 held", "N -1.69 2.93 2.44 held", "Ta -2.54 1.47 3.88 held", "N -1.69 2.93 5.33", "Ta -2.54 1.47 6.78", "N -1.69 2.93 8.21", "Ta -2.53 1.45 9.72", "Ta 0.00 0.00 1.00 held", "N 0.85 1.47 2.44 held", "Ta 0.00 0.00 3.88 held", "N 0.85 1.46 5.33", "Ta -0.00 0.00 6.79", "N 0.85 1.46 8.21", "Ta 0.00 0.00 9.73", "Ta 0.00 2.93 1.00 held", "N -1.69 0.00 2.44 held", "Ta 0.00 2.93 3.88 held", "N -1.69 0.00 5.33", "Ta -0.00 2.93 6.78", "N -1.69 0.00 8.21", "Ta -0.00 2.93 9.65", "O 0.00 5.64 11.90", "P -0.92 4.51 12.37", "O -2.37 4.48 11.88", "O -0.22 3.05 12.02", "C -0.97 4.57 14.17", "C -1.79 3.46 14.83", "C -1.96 3.67 16.33", "C -2.77 2.57 17.01", "H -0.88 2.30 12.12", "H -1.39 5.56 14.41", "H 0.08 4.57 14.54", "H -1.30 2.48 14.64", "H -2.78 3.40 14.34", "H -2.44 4.65 16.51", "H -0.96 3.74 16.81", "H -2.88 2.75 18.09", "H -3.78 2.51 16.57", "H -2.29 1.59 16.88"]}, "run_times": ["rev-vdW-DF2 relaxation of a molecule in VASP, with the learned potential PET-MAD-S choosing the steps, 4 runs (19 atoms): 325 to 1,616 s each on 32 vCPUs (AMD EPYC).", "single points of a molecule in VASP, in rev-vdW-DF2, optB88-vdW, BEEF-vdW (19 atoms): 177 s on 32 vCPUs (Intel Xeon).", "single points of a molecule in VASP, in r²SCAN+rVV10 (19 atoms): 283 s on 32 vCPUs (AMD EPYC).", "rev-vdW-DF2 relaxation of a molecule in VASP, with the learned potential PET-MAD-S choosing the steps (2 atoms): 160 s on 8 vCPUs (AMD EPYC).", "single points of a molecule in VASP, in rev-vdW-DF2, optB88-vdW, BEEF-vdW (2 atoms): 206 s on 8 vCPUs (AMD EPYC).", "single points of a molecule in VASP, in r²SCAN+rVV10 (2 atoms): 183 s on 8 vCPUs (AMD EPYC).", "search over packings with the learned potential PET-MAD-S and D3, 12 runs (33 to 46 atoms): 137 to 368 s each on 16 vCPUs (AMD EPYC).", "rev-vdW-DF2 relaxation in VASP, with the learned potential PET-MAD-S choosing the steps, 12 runs (21 to 49 atoms): 681 to 4,676 s each on 16 vCPUs (AMD EPYC, Intel Xeon).", "single points in VASP, in rev-vdW-DF2, optB88-vdW, BEEF-vdW, 5 runs (21 to 49 atoms): 1,159 to 2,466 s each on 16 vCPUs (AMD EPYC).", "single points in VASP, in r²SCAN+rVV10, 6 runs (21 to 85 atoms): 1,663 to 5,475 s each on 32 vCPUs (AMD EPYC, Intel Xeon).", "single points in VASP, in rev-vdW-DF2, with spin, 2 runs (39 to 46 atoms): 1,018 to 1,441 s each on 16 vCPUs (AMD EPYC, Intel Xeon).", "search over packings with the learned potential PET-MAD-S and D3, 7 runs (73 to 85 atoms): 330 to 759 s each on 32 vCPUs (AMD EPYC, Intel Xeon).", "rev-vdW-DF2 relaxation in VASP, with the learned potential PET-MAD-S choosing the steps, 5 runs (85 atoms): 1,847 to 3,306 s each on 32 vCPUs (AMD EPYC, Intel Xeon).", "single points in VASP, in rev-vdW-DF2, optB88-vdW, BEEF-vdW (85 atoms): 2,713 s on 32 vCPUs (Intel Xeon).", "single points in VASP, in rev-vdW-DF2, with spin (85 atoms): 657 s on 32 vCPUs (Intel Xeon)."]}